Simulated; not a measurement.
{"series": "Wet etching by F⁻, with 4 further water molecules: MH–H with two M′H₃ groups", "what_changes": "the elements M and M′", "about": "These values are gathered from the members' own records, and the series may have further members that aren't given here. A pair of members is compared in the methods that have both. The methods disagree on it if two put it in opposite orders, each by more than any stated margin, and it's otherwise too close to tell if one is within that margin. Signs are counted likewise. A percentage is null where the mean size is within the margin. Agreement between methods doesn't show that they're right.", "quantities": [{"quantity": "the free-energy barrier at 25 °C, in kJ/mol, as the largest rise from the separate reactants, their complex or an intermediate", "methods_and_checks": ["Each cluster is a free molecule, whose name gives the bond that breaks after a dash, or as atoms 1 and 2 of its SMILES, and one step's rate isn't a film's etch rate. The functionals' values are def2-TZVPD single points by PySCF 2.15.1, in SMD water unless another continuum is named, on B3LYP-D4's structures, which a learned potential proposed, and with B3LYP-D4's vibrations. Any CCSD(T) is Psi4 1.11's DLPNO, with MP2's correction to the basis limit and ωB97M-V's solvation. The separate reactants are the cluster alone, and the etchant with its waters, each at 1 mol/L but for water, which is pure. Every method's barrier is along the path whose top is the lowest found by ωB97M-V, though it may start from a minimum beside that path, and every method's highest free energy is on that same path, which needn't be the lowest by the other methods. These calculations missed their check against measurements. ωB97M-V's barriers are 13 kJ/mol (17%) off on average for molecules in water, and order 49 of 53 clearly different pairs rightly, but its differences are about as far off as the measured ones are large. Against films' etch rates it's 27 kJ/mol (30%) off for Si, Ge and their compounds, and 44 (54%) too low for metals' oxides. It orders only 24 of 35 clear pairs of films rightly, and wrongly makes nitride faster than silica in dilute HF, and Ge slower than Si in H₂O₂."], "members": [{"member": "SiH(SiH₃)₂–H", "note": "Associative.", "ωB97M-V": 129.4, "PBE0-D3(BJ)": 121.1, "r²SCAN-D4": 111.1, "LC-ωPBE-D3(BJ)": 134.5, "CCSD(T)": 141.8, "ωB97M-V in C-PCM": 122.8}, {"member": "GeH(GeH₃)₂–H", "note": "Direct.", "ωB97M-V": 188.4, "PBE0-D3(BJ)": 177.7, "r²SCAN-D4": 166.6, "LC-ωPBE-D3(BJ)": 193.8, "ωB97M-V in C-PCM": 182.0}], "agreement": {"margin": 4.0, "all methods": {"on_each_member's_sign": {"agree": 2, "disagree": 0}, "on_each_pair's_order": {"agree": 1, "disagree": 0}}, "PBE0-D3(BJ) against ωB97M-V": {"on_each_member's_sign": {"agree": 2, "disagree": 0}, "on_each_pair's_order": {"agree": 1, "disagree": 0}, "mean_difference": -9.5, "mean_absolute_difference_as_percent_of_the_mean_size": 6.0, "mean_absolute_difference_in_changes_between_members_as_percent_of_their_mean_size": 4.1}, "r²SCAN-D4 against ωB97M-V": {"on_each_member's_sign": {"agree": 2, "disagree": 0}, "on_each_pair's_order": {"agree": 1, "disagree": 0}, "mean_difference": -20.1, "mean_absolute_difference_as_percent_of_the_mean_size": 12.6, "mean_absolute_difference_in_changes_between_members_as_percent_of_their_mean_size": 5.9}, "LC-ωPBE-D3(BJ) against ωB97M-V": {"on_each_member's_sign": {"agree": 2, "disagree": 0}, "on_each_pair's_order": {"agree": 1, "disagree": 0}, "mean_difference": 5.25, "mean_absolute_difference_as_percent_of_the_mean_size": 3.3, "mean_absolute_difference_in_changes_between_members_as_percent_of_their_mean_size": 0.5}, "ωB97M-V in C-PCM against ωB97M-V": {"on_each_member's_sign": {"agree": 2, "disagree": 0}, "on_each_pair's_order": {"agree": 1, "disagree": 0}, "mean_difference": -6.5, "mean_absolute_difference_as_percent_of_the_mean_size": 4.1, "mean_absolute_difference_in_changes_between_members_as_percent_of_their_mean_size": 0.3}}}, {"quantity": "the path's highest free energy above the separate reactants at 25 °C, in kJ/mol", "methods_and_checks": ["Each cluster is a free molecule, whose name gives the bond that breaks after a dash, or as atoms 1 and 2 of its SMILES, and one step's rate isn't a film's etch rate. The functionals' values are def2-TZVPD single points by PySCF 2.15.1, in SMD water unless another continuum is named, on B3LYP-D4's structures, which a learned potential proposed, and with B3LYP-D4's vibrations. Any CCSD(T) is Psi4 1.11's DLPNO, with MP2's correction to the basis limit and ωB97M-V's solvation. The separate reactants are the cluster alone, and the etchant with its waters, each at 1 mol/L but for water, which is pure. Every method's barrier is along the path whose top is the lowest found by ωB97M-V, though it may start from a minimum beside that path, and every method's highest free energy is on that same path, which needn't be the lowest by the other methods. These calculations missed their check against measurements. ωB97M-V's barriers are 13 kJ/mol (17%) off on average for molecules in water, and order 49 of 53 clearly different pairs rightly, but its differences are about as far off as the measured ones are large. Against films' etch rates it's 27 kJ/mol (30%) off for Si, Ge and their compounds, and 44 (54%) too low for metals' oxides. It orders only 24 of 35 clear pairs of films rightly, and wrongly makes nitride faster than silica in dilute HF, and Ge slower than Si in H₂O₂."], "members": [{"member": "SiH(SiH₃)₂–H", "ωB97M-V": 129.4, "PBE0-D3(BJ)": 121.1, "r²SCAN-D4": 111.1, "LC-ωPBE-D3(BJ)": 134.5, "CCSD(T)": 141.8, "ωB97M-V in C-PCM": 122.8}, {"member": "GeH(GeH₃)₂–H", "ωB97M-V": 188.4, "PBE0-D3(BJ)": 177.7, "r²SCAN-D4": 166.6, "LC-ωPBE-D3(BJ)": 193.8, "ωB97M-V in C-PCM": 182.0}], "agreement": {"margin": 4.0, "all methods": {"on_each_member's_sign": {"agree": 2, "disagree": 0}, "on_each_pair's_order": {"agree": 1, "disagree": 0}}, "PBE0-D3(BJ) against ωB97M-V": {"on_each_member's_sign": {"agree": 2, "disagree": 0}, "on_each_pair's_order": {"agree": 1, "disagree": 0}, "mean_difference": -9.5, "mean_absolute_difference_as_percent_of_the_mean_size": 6.0, "mean_absolute_difference_in_changes_between_members_as_percent_of_their_mean_size": 4.1}, "r²SCAN-D4 against ωB97M-V": {"on_each_member's_sign": {"agree": 2, "disagree": 0}, "on_each_pair's_order": {"agree": 1, "disagree": 0}, "mean_difference": -20.1, "mean_absolute_difference_as_percent_of_the_mean_size": 12.6, "mean_absolute_difference_in_changes_between_members_as_percent_of_their_mean_size": 5.9}, "LC-ωPBE-D3(BJ) against ωB97M-V": {"on_each_member's_sign": {"agree": 2, "disagree": 0}, "on_each_pair's_order": {"agree": 1, "disagree": 0}, "mean_difference": 5.25, "mean_absolute_difference_as_percent_of_the_mean_size": 3.3, "mean_absolute_difference_in_changes_between_members_as_percent_of_their_mean_size": 0.5}, "ωB97M-V in C-PCM against ωB97M-V": {"on_each_member's_sign": {"agree": 2, "disagree": 0}, "on_each_pair's_order": {"agree": 1, "disagree": 0}, "mean_difference": -6.5, "mean_absolute_difference_as_percent_of_the_mean_size": 4.1, "mean_absolute_difference_in_changes_between_members_as_percent_of_their_mean_size": 0.3}}}]}